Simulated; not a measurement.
{"formula": "BaRhAl4Si2", "space_group": "P4/mmm", "property": "plasma frequency and Fermi velocity", "method": {"name": "r²SCAN", "program": "The DFT code and BoltzTraP2 26.3.1", "known_error": "In our tests on 28 metals, its plasma frequencies missed the measured ones by 13% in the median and were mostly too high, most of all in the magnets Fe and FeSn, at 1.7 and 2.6 times the measured."}, "notes": ["BoltzTraP2 interpolated the bands from 816 irreducible k-points. The sums over the Fermi surface are at 300 K, without spin–orbit coupling. The plasma frequency is Drude's, unscreened. All electrons are taken to have one mean free path λ, which isn't calculated. Correlations that make electrons heavier are left out."], "values": {"plasma_frequency_eV": 3.52, "rms_fermi_velocity_1e5_m_per_s": 6.06, "resistivity_times_mean_free_path_1e-16_ohm_m2": 26.2, "lowest_plasma_frequency_eV": 3.12, "highest_plasma_frequency_eV": 3.7, "resistivity_times_mean_free_path_along_best_axis_1e-16_ohm_m2": 23.5, "resistivity_times_mean_free_path_along_worst_axis_1e-16_ohm_m2": 34.0}, "structure": {"cell": {"a": 4.29, "c": 8.29}, "sites": [["Ba", "1a", 0, 0, 0], ["Rh", "1b", 0, 0, 0.5], ["Al", "4i", 0, 0.5, 0.3366], ["Si", "2h", 0.5, 0.5, 0.1487]], "relaxed_in": "r²SCAN", "starting_structure": "a guess, made by putting other elements into another crystal's structure, and relaxing or resizing it with learned potentials"}, "ground_state": {"method": "r²SCAN", "program": "dft", "energy_above_hull_meV_per_atom": 2, "magnetic_order": "none"}, "notes_on_the_results": {"notes": ["The plasma frequency is 3.70 eV in the ab plane and 3.12 along c, with a root mean square of 3.52. On their own k-mesh, these sums have 0.25 states per eV and atom at the Fermi level.", "The resistivity times λ is 23.5 × 10⁻¹⁶ Ω m² in the ab plane and 34.0 along c, with a harmonic mean of 26.2."]}, "run_times": {"this_property": ["r²SCAN single point with band energies, 2 runs (8 atoms, 294 k-points): 12 s (bands at 60 k-points) and 14 s (bands at 140 k-points) on 4 vCPUs (AMD EPYC).", "r²SCAN single point with band energies, 5 runs (8 atoms, 294 k-points): from 7 s (bands at 324 k-points) to 12 s (bands at 816 k-points) on 16 vCPUs (AMD EPYC), summing to 50 s.", "BoltzTraP2, band interpolation and Boltzmann transport, 4 runs (8 atoms): from 6 s (4 bands, 60 irreducible k-points) to 11 s (5 bands, 816 irreducible k-points) on 4 vCPUs (AMD EPYC), summing to 29 s.", "Together these used 17 vCPU-minutes."]}}